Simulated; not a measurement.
{"formula": "La4Hf3O12", "space_group": "P-1", "property": "band gap", "method": {"name": "HSE06, without phonons or spin–orbit coupling, but for the values that name the coupling", "program": "dft", "known_error": "In our tests on crystals other than halides to which it gave 4 to 6 eV, HSE06 missed 14 measured band gaps by 0.4 eV on average, nearly always too narrow, and 28 edges of absorption by as much, either way."}, "notes": ["The change that spin–orbit coupling makes to the gap is from HSE06 made self-consistent with it.", "Coordinates of k are in the reciprocal axes of the conventional cell."], "values": {"band_gap_eV": 5.27, "gap_type": "indirect", "valence_top_at": "zone-boundary point k = (0, 0.5, −0.5)", "conduction_bottom_at": "Γ", "least_direct_gap_eV": 5.38, "least_direct_gap_at": "Γ", "band_gap_with_spin_orbit_eV": 5.26, "least_direct_gap_with_spin_orbit_eV": 5.37}, "structure": {"cell": {"a": 6.576, "b": 6.736, "c": 13.08, "alpha": 98.79, "beta": 98.36, "gamma": 99.41}, "sites": [["La", "2i", 0.1232, 0.1275, 0.3977], ["La", "2i", 0.1896, 0.3893, 0.6824], ["La", "2i", 0.2161, 0.3931, 0.1798], ["La", "2i", 0.3493, 0.7058, 0.9565], ["Hf", "2i", 0.1059, 0.1371, 0.9021], ["Hf", "2i", 0.3533, 0.6646, 0.451], ["Hf", "2i", 0.4827, 0.9887, 0.7458], ["O", "2i", 0.0501, 0.8431, 0.9581], ["O", "2i", 0.0533, 0.399, 0.8465], ["O", "2i", 0.1026, 0.8133, 0.4628], ["O", "2i", 0.1142, 0.4459, 0.3472], ["O", "2i", 0.1755, 0.0528, 0.7288], ["O", "2i", 0.2041, 0.0186, 0.2017], ["O", "2i", 0.3092, 0.3778, 0.0161], ["O", "2i", 0.3366, 0.4185, 0.5303], ["O", "2i", 0.4109, 0.0664, 0.9002], ["O", "2i", 0.4228, 0.6905, 0.7806], ["O", "2i", 0.4408, 0.7239, 0.3068], ["O", "2i", 0.4962, 0.8611, 0.5935]], "relaxed_in": "r²SCAN", "starting_structure": "a guess, made by putting other elements into another crystal's structure, and relaxing or resizing it with learned potentials"}, "ground_state": {"method": "r²SCAN", "program": "dft", "energy_above_hull_meV_per_atom": 87, "band_gap_eV": 4.2, "band_gap_with_spin_orbit_eV": 4.19, "magnetic_order": "none"}, "run_times": {"this_property": ["HSE06 single point with band energies, 2 runs (38 atoms): 28 s (9 k-points, bands at 1 k-point) and 65 s (12 k-points, bands at 8 k-points) on 16 vCPUs (AMD EPYC).", "HSE06+SOC single point with band energies (38 atoms, 9 k-points, bands at 1 k-point): 2.1 min on 32 vCPUs (AMD EPYC).", "Together these used 92 vCPU-minutes."]}}